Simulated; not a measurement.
{"property": "nucleation of a metal on a surface: a small cluster, flat against heaped", "metal": "Mo", "atoms": 6, "substrate": "bare IrO₂(110)", "series": ["Mo clusters on bare IrO₂(110), by the number of atoms", "Clusters of 6 atoms on bare IrO₂(110), by the metal", "Clusters of 6 Mo atoms, by the substrate"], "slab": "The slab was cut from the bulk crystal, with 3 trilayers. The lowest is held at the bulk's places. Its cell has 108 atoms. This thin slab shears by about 0.2 Å across its rows, which a thick one may not.", "method": "Plane-wave PAW DFT, with a dipole correction, a 3×3 k-mesh and 0.15 eV of Gaussian smearing, from which the energies are extrapolated to none. r²SCAN+rVV10 (cutoff 570 eV) chose the structures. RPBE (510 eV) and PBEsol (510 eV) relaxed those again wherever they give a value, with no wider search. All are on r²SCAN+rVV10's lattice. In the DFT code each final energy had a search for lower electronic states with collinear spins, which doesn't try every magnetic order. There is no spin–orbit, zero-point or thermal term, and no vibrations were calculated. The free atom is in each method's lowest state, which needn't be the real atom's.", "search": "The learned potentials PET-MAD-S v1.6.0 and PET-OMat-S v1.0.0 (with D3) and a third one relaxed 590 random, grown and altered starts, and any that split or came within 4.3 Å of its periodic image was dropped. r²SCAN+rVV10 at 450 eV on a 2×2 k-mesh shifted off Γ began to relax 23 of their low structures, and went on with 9, of which 4 had the full settings. A potential also chose some of the relaxations' steps, but every structure here ends on DFT's own forces (at most 0.06 eV/Å, or 0.08 in the other relaxed methods).", "definitions": "A cluster is heaped if an atom sits on top of others, or stands over 1.2 Å above one and clearly further from the slab, so an upright one counts. Any other is called flat, and can be tilted, puckered or even three-dimensional. Either may be a saddle. One under which a bond of the slab has parted counts apart, as reacted. Reactions, alloying and defects weren't searched for. But for their difference, the energies are of the lower of flat and heaped, and a positive binding is a gain.", "known_errors": "This method missed our own marks against measurements. In r²SCAN+rVV10, dimers' binding on metals had a median error of 47% (0.09 eV; always guessing the measured median gives 34%), too strong in 6 of 14, with the right sign in 10 of 11 changes over 0.1 eV. Lone atoms' binding, nearly all on metals, had a median error of 26% (0.53 eV; always guessing the measured median gives 15%), too strong in 21 of 26, with the right sign in 48 of 62 changes over 0.1 eV. Whether the flat cluster of six is the lower gave the observed wetting in 50 of 59 pairs, and wrongly said 'wets' in 9 and 'does not wet' in 0, while guessing that metals alone are wetted gets 50. No nitride, silica or passivated face was among these. A search of twice the effort from another seed, on 25 random pairs of this sort, ended over 0.1 eV lower for 8 of 129 structures and as much higher for 1 (by at most 1.2 eV, or 11% of that one's binding against free atoms). It found 6 forms that the first hadn't, and missed 3. With a denser mesh (and a metal one layer thicker) or a wider sheet, the binding per atom of 12 clusters of four against free atoms moved by at most 0.09 eV (2%). Heaped less flat moved by at most 0.11 eV (10% of its mean size), but for one case whose new search missed the lowest heap, by 2.0 eV.", "doubts": ["Some of these results are doubtful; see the notes after them."], "energies_eV": {"heaped less flat, for the whole cluster (positive if flat is lower)": {"r²SCAN+rVV10": -0.08, "RPBE": -0.5, "PBEsol": -0.2}, "binding per atom, against lone adatoms": {"r²SCAN+rVV10": 0.2, "RPBE": 0.44, "PBEsol": 0.54}, "binding of the last atom, against a lone adatom": {"r²SCAN+rVV10": -0.03, "RPBE": 0.09, "PBEsol": 0.31}, "energy per atom over the bulk metal": {"r²SCAN+rVV10": 0.71, "RPBE": 0.88, "PBEsol": 0.92}, "binding per atom, against free atoms": {"r²SCAN+rVV10": 5.27, "RPBE": 4.77, "PBEsol": 6.2}, "binding against two clusters, of 4 and 2 atoms": {"r²SCAN+rVV10": -0.84, "RPBE": -0.36, "PBEsol": -0.42}, "binding against two clusters, of 3 and 3 atoms": {"r²SCAN+rVV10": -0.85, "RPBE": 0.13, "PBEsol": 0.03}}, "agreement_on_the_sign": {"heaped less flat, for the whole cluster (positive if flat is lower)": "all 3 methods agree", "binding per atom, against lone adatoms": "all 3 methods agree"}, "reacted_over_the_lowest_intact_in_r²SCAN+rVV10_eV": -1.63, "structures_in_r²SCAN+rVV10": {"surface_cell_ang": [[11.4, 0.0], [-4.37, 10.52]], "flat": {"shape": "planar", "raised_atoms": 0, "distances_between_neighbours_ang": [2.36, 2.42, 2.44, 2.58, 2.62, 2.96, 3.06, 3.1], "each_atom's_nearest_in_the_slab_ang": ["O 2.01, O 2.01", "O 2.04", "O 2.10, O 2.15", "O 1.96, O 2.03", "O 1.98, O 2.02", "O 1.99"], "heights_over_the_clean_slab's_highest_atom_but_H_ang": [0.76, 1.16, 0.95, 0.52, 0.61, 1.13], "largest_move_of_a_slab_atom_but_H_ang": 0.77, "bader_charge_e": 4.96, "atoms'_Hirshfeld_moments_muB": [0.0, -0.3, 1.0, 0.0, 0.2, -0.7], "moment_of_the_cell_muB": 1.2, "work_function_eV": 4.2, "binding_within_the_cluster_lifted_off_and_frozen_eV": 9.92, "binding_of_that_frozen_cluster_to_the_slab_eV": 21.64, "distance_to_its_periodic_image_ang": 5.3, "atoms_from_its_middle_ang": ["Mo -1.52 -0.95 -0.10", "Mo 1.38 -0.07 0.30", "Mo 0.62 -2.38 0.10", "Mo -2.89 2.97 -0.33", "Mo 3.46 -1.18 -0.24", "Mo -1.06 1.61 0.27"], "nearest_slab_atoms_ang": ["O -2.69 4.90 -0.57", "O 5.18 -0.27 -0.58", "O -0.09 3.00 -0.75", "O -3.26 -1.80 -0.61", "O -1.18 -1.27 -2.05", "O 2.79 -1.06 -2.15", "O -2.46 2.49 -2.25", "O 2.44 1.32 -0.75", "O -0.82 -3.67 -0.70", "O 1.44 -3.07 -1.77", "Ir -4.49 2.32 -1.99", "Ir 3.47 -2.96 -1.87", "Ir 0.81 -1.12 -2.10", "Ir 3.92 0.61 -2.00", "Ir -1.80 0.62 -2.11", "Ir -1.31 4.14 -2.00", "Ir -2.24 -2.97 -2.01", "O -5.14 4.21 -1.94", "O 0.19 0.75 -2.38", "O 5.50 -2.81 -1.83", "O -3.79 0.46 -2.00", "Ir 0.35 -4.73 -1.98", "Ir 1.29 2.35 -2.06"]}, "heaped": {"shape": "three-dimensional", "raised_atoms": 1, "distances_between_neighbours_ang": [2.34, 2.37, 2.45, 2.46, 2.5, 2.71, 2.81, 2.84, 2.85, 3.17, 3.21], "each_atom's_nearest_in_the_slab_ang": ["O 1.96", "O 2.10", "O 2.01, O 2.07", "O 3.94", "O 2.07, O 2.32", "O 1.96, O 2.02"], "heights_over_the_clean_slab's_highest_atom_but_H_ang": [0.59, 1.24, 0.79, 2.58, 0.94, 0.59], "largest_move_of_a_slab_atom_but_H_ang": 0.37, "bader_charge_e": 4.25, "atoms'_Hirshfeld_moments_muB": [-0.2, 1.1, -0.1, 0.0, 0.2, 1.1], "moment_of_the_cell_muB": 2.5, "work_function_eV": 3.87, "binding_within_the_cluster_lifted_off_and_frozen_eV": 11.72, "binding_of_that_frozen_cluster_to_the_slab_eV": 19.91, "distance_to_its_periodic_image_ang": 6.3, "atoms_from_its_middle_ang": ["Mo -0.60 -1.02 -0.53", "Mo -2.32 0.61 0.12", "Mo -0.45 2.14 -0.33", "Mo 0.07 0.00 1.46", "Mo 1.61 0.73 -0.18", "Mo 1.69 -2.46 -0.53"], "nearest_slab_atoms_ang": ["O 1.55 -4.38 -0.86", "O -1.25 -2.83 -0.95", "O -0.33 4.06 -0.91", "O 1.30 -1.90 -2.43", "O -0.03 1.86 -2.34", "O 2.39 2.48 -0.98", "O -3.59 -0.66 -0.98", "O 2.66 0.11 -2.16", "O -1.36 -0.18 -2.60", "Ir 3.31 -1.81 -2.20", "Ir 0.65 0.00 -2.44", "Ir 0.16 -3.61 -2.26", "Ir -2.05 1.70 -2.32", "Ir -2.48 -1.83 -2.29", "Ir 1.13 3.50 -2.29", "O 3.95 -3.73 -2.17", "O -4.02 1.60 -2.33", "Ir 3.78 1.74 -2.30", "O -2.68 3.59 -2.16"]}, "reacted": {"shape": "planar", "distances_between_neighbours_ang": [2.28, 2.55, 2.72, 2.98, 3.03, 3.14, 3.37], "each_atom's_nearest_in_the_slab_ang": ["O 1.90, O 1.98, O 1.99", "O 1.93, O 1.94, O 1.98", "O 2.05, O 2.13", "O 1.98", "O 1.96, O 1.98, O 2.10", "O 1.93, O 2.06, O 2.08"], "heights_over_the_clean_slab's_highest_atom_but_H_ang": [0.55, 0.65, 0.64, 1.18, 0.26, 0.29], "slab_bonds_parted": {"Ir–O": 5}, "largest_move_of_a_slab_atom_but_H_ang": 2.59, "bader_charge_e": 7.84, "atoms'_Hirshfeld_moments_muB": [0.9, -0.3, -0.3, 1.6, 0.7, 0.7], "moment_of_the_cell_muB": 1.0, "work_function_eV": 4.45, "distance_to_its_periodic_image_ang": 6.0, "atoms_from_its_middle_ang": ["Mo -0.21 -2.92 -0.05", "Mo -2.60 -1.15 0.05", "Mo -0.24 0.92 0.04", "Mo -2.26 1.82 0.59", "Mo 2.07 -0.46 -0.33", "Mo 3.25 1.80 -0.30"], "nearest_slab_atoms_ang": ["O -1.36 -2.08 1.21", "O -4.46 -1.60 -0.27", "O 3.55 2.49 -2.08", "O 1.39 -0.80 -2.14", "O -2.57 -1.04 -1.92", "O 4.01 -0.12 -0.07", "O 0.22 -4.83 -0.36", "O -1.64 3.47 -0.32", "O 0.01 -2.80 -2.02", "O 1.63 1.22 0.84", "O -1.22 1.01 -1.84", "Ir 2.47 0.85 -2.45", "Ir -1.25 -4.40 -1.78", "Ir -0.24 2.75 -1.67", "Ir 2.07 -2.67 -1.74", "Ir -3.57 -2.83 -1.72", "Ir -3.23 0.89 -1.67", "Ir -0.59 -0.89 -1.86", "Ir 5.51 2.58 -1.66", "O -3.95 2.78 -1.36", "Ir 2.85 4.33 -1.62", "O 4.08 -2.55 -1.46", "O 3.96 -0.31 -2.87", "O 4.81 4.47 -1.51"]}}, "lone_adatom": {"binding_against_the_free_atom_eV": {"r²SCAN+rVV10": 5.07, "RPBE": 4.32, "PBEsol": 5.65}, "in_r²SCAN+rVV10": {"each_atom's_nearest_in_the_slab_ang": ["O 1.94, O 2.09, O 2.09"], "heights_over_the_clean_slab's_highest_atom_but_H_ang": [0.41], "largest_move_of_a_slab_atom_but_H_ang": 0.51, "bader_charge_e": 1.54, "atoms'_Hirshfeld_moments_muB": [1.9], "moment_of_the_cell_muB": 1.9, "work_function_eV": 5.35}}, "free_atom's_unpaired_electrons": {"r²SCAN+rVV10": 6.0, "RPBE": 6.0, "PBEsol": 6.0}, "bulk_metal_cohesive_energy_eV": {"r²SCAN+rVV10": 5.99, "RPBE": 5.65, "PBEsol": 7.12}, "clean_slab_in_r²SCAN+rVV10": {"work_function_eV": 6.09}, "other_runs": "Those of the lone adatom, the clean slab and the other references are in this pair's record of two atoms, and each smaller cluster's in its own.", "notes_on_the_results": {"doubts": ["Under the lone adatom, a slab atom over 4.5 Å away moved by 0.5 Å, so its energy may include a change of the surface itself.", "Under the flat cluster, a slab atom over 4.5 Å away moved by 0.4 Å, so its energy may include a change of the surface itself.", "With 6 Mo a learned potential gave a lower structure that came too near its periodic image, such as an endless chain, so a larger cell may hold a lower and longer shape.", "With 1, 2, 3, 4, 5 and 6 Mo a reacted structure lies lower in r²SCAN+rVV10, so the intact ones that the energies use are only metastable."]}, "run_times": ["relaxations with a learned potential, and not DFT, 5 runs (114 atoms): 2 to 41 s each on one shared H100.", "search for a cluster's structures on the learned potential PET-MAD-S v1.6.0 (114 atoms): 1,978 s on 8 vCPUs (AMD EPYC).", "search for a cluster's structures on the learned potential PET-OMat-S v1.0.0 (114 atoms): 1,243 s on 8 vCPUs (AMD EPYC).", "r²SCAN+rVV10 points of a first look at a cluster, in the DFT code, 10 runs (114 atoms): 211 to 1,163 s each on 16 vCPUs (AMD EPYC, AMD EPYC 9755, Intel Xeon).", "r²SCAN+rVV10 points of a first look at a cluster (first steps chosen on PET-MAD-S v1.6.0, corrected to them), in the DFT code, 8 runs (114 atoms): 211 to 1,054 s each on 16 vCPUs (AMD EPYC, Intel Xeon).", "r²SCAN+rVV10 points of a first look at a cluster (first steps chosen on PET-OMat-S v1.0.0, corrected to them), in the DFT code, 5 runs (114 atoms): 262 to 609 s each on 16 vCPUs (AMD EPYC, Intel Xeon).", "r²SCAN+rVV10 points that relax a cluster (first steps chosen on PET-MAD-S v1.6.0, corrected to them), in the DFT code, 5 runs (114 atoms): 234 to 1,794 s each on 16 vCPUs (AMD EPYC, Intel Xeon).", "r²SCAN+rVV10 points that relax a cluster, in the DFT code, 4 runs (114 atoms): 500 to 864 s each on 16 vCPUs (AMD EPYC, Intel Xeon).", "r²SCAN+rVV10 points that relax a cluster, with the search for lower states, in the DFT code, 2 runs (114 atoms): 2,193 to 2,364 s each on 32 vCPUs (AMD EPYC).", "r²SCAN+rVV10 points that relax a cluster, with the search for lower states (first steps chosen on PET-MAD-S v1.6.0, corrected to them), in the DFT code, 2 runs (114 atoms): 1,760 to 2,891 s each on 32 vCPUs (AMD EPYC, Intel Xeon).", "RPBE points that relax a cluster, with the search for lower states, in the DFT code (114 atoms): 1,502 s on 32 vCPUs (Intel Xeon).", "PBEsol points that relax a cluster, with the search for lower states, in the DFT code (114 atoms): 1,164 s on 32 vCPUs (Intel Xeon).", "r²SCAN+rVV10 single points of a cluster lifted off its slab, with the search for lower states, in the DFT code, 2 runs (6 atoms): 607 to 1,775 s each on 8 vCPUs (AMD EPYC, Intel Xeon).", "RPBE points that relax a cluster, with the search for lower states (first steps chosen on PET-MAD-S v1.6.0, corrected to them), in the DFT code (114 atoms): 889 s on 32 vCPUs (Intel Xeon).", "PBEsol points that relax a cluster, with the search for lower states (first steps chosen on PET-MAD-S v1.6.0, corrected to them), in the DFT code (114 atoms): 454 s on 32 vCPUs (AMD EPYC)."]}